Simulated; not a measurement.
{"material": "P4₂/mnm IrO₂(101) on P-4m2 AlInAs₂(100) [zincblende (110)]", "family": "metals on semiconductors and insulators", "design": {"substrate": "AlInAs2", "film": "IrO2", "fit": 1}, "method": "One abrupt interface between two stoichiometric slabs in vacuum, at 0 K, with the film strained to the substrate. Indices are on the axes of each space group's standard setting. Each crystal was relaxed beforehand in r²SCAN+rVV10 in VASP. The learned potential PET-MAD ranked its faces and endings, and with D3 chose the arrangement, and but for magnetic metals and some other magnets set the film's thinning and inner displacements and each slab's far face, which DFT holds as they are. r²SCAN+rVV10 in our DFT code (PAW, 480 eV, dipole correction) relaxed up to 6 Å on each side of the interface, and the same atoms of each slab alone, for up to three pairs of endings. The values are those of the pair with the highest work of separation less the cost of its two cuts, which is the potential's less what the bare slabs gain in DFT. Band edges are those of the unstrained bulk crystals in HSE06, plus any spin–orbit shift from r²SCAN in VASP, lined up by the atoms' potentials in each slab's middle, and followed to the interface along any field there.", "check_against_measurements": {"summary": "The barriers were compared with published measurements on 249 pairs, whatever face was measured and with a pair's two barriers related by its measured gap, and were 0.45 eV off for electrons and 0.53 for holes (root mean square), with the largest misses on wide gaps. Their differences between two substrates under one metal beat predicting none, though for electrons only narrowly without the gaps of over 5 eV, but those between two metals on one substrate didn't: they were 0.44 eV off against 0.38, though 70% of those measured at 0.2 eV or more had the right sign. The works were compared with those of 62 pairs, mostly from liquid drops on ceramics or glass and then raised by 28% (the median by which the solid metals' calculated surface energies exceed their liquids' measured surface tensions), and were 0.76 J/m² too high on average, most of all on nitrides, SiC and diamond, and their differences were worse than predicting none (1.04 against 0.54 J/m²). The dipole is unchecked. Where two metals' barriers were calculated to differ by 0.65 eV or more, the measured difference was typically a third of that, so a ranking of metals is the calculation's, and may not hold in real contacts. The 25 electron barriers that were calculated at 0.6 eV or less, with 1.5 eV or more for holes, were 0.5 eV too low on average. About a fifth of the library was added after this comparison: most of its magnets, ordered alloys and semimetals, every crystal of over 24 atoms, and those with Pr, Nd or a noble gas. Eleven electron barriers with those metals, seven of them Cr's, were then 0.77 eV off, or 0.43 without Cr on BN, which was 2.2 eV too low. Three more were stopped unfinished.", "properties": {"electron barrier": {"bar": "missed, with an error in a change of substrate of 0.63 eV, against a bar of 0.40 and 1.31 for predicting no change", "least_change_taken_as_resolved": "0.65 eV"}, "hole barrier": {"bar": "missed, with an error in a change of substrate of 0.80 eV, against a bar of 0.40 and 1.71 for predicting no change", "least_change_taken_as_resolved": "0.8 eV"}}, "failed": {"a barrier's change between two metals on one substrate": "an error of 0.44 eV, against a bar of 0.40 and 0.38 for predicting no change", "work of separation": "an error in a change of 1.04 J/m², against a bar of 0.45 and 0.54 for predicting no change"}}, "known_limit": "Against measurements of liquid metals on crystals with a gap, this method's works of separation did worse than predicting no change. They are those of ideal, clean faces, and can be many times the measured ones, above all on diamond, SiC and nitrides.", "warnings": ["Under this face, AlInAs₂'s ordered cell has planes with unlike shares of In and Al, where a random alloy's are alike. So its bare levels and the values belong to this ordering and ending, and needn't be the alloy's.", "AlInAs₂ is a small ordered cell, which stands for a crystal whose mixed atoms are usually disordered. Its gap and band edges may differ from a random one's by a few tenths of an eV.", "Nothing tests how far the two crystals would react in time, or whether this interface could be grown. Other faces, endings or oxygen contents can give very different values."], "caution": "Some of these results are doubtful; see the notes after them.", "substrate": {"formula": "AlInAs2", "space_group": "P-4m2", "lattice_lengths_A": [4.14, 4.14, 5.898], "face": "(100)", "cells_in_the_ending": 1, "outer_planes_before_relaxing": "AlAs, InAs at 2.1 Å", "on_the_relaxed_bare_face": "each element's outermost atom lies at a depth of 0.0 Å for As, 0.8 Å for Al and 2.2 Å for In", "hse06_gap_eV": 1.4, "r2scan_rvv10_gap_without_spin_orbit_coupling_eV": 1.22, "spin_orbit_coupling_included": true, "bare_ionisation_energy_eV": 5.44, "bare_electron_affinity_eV": 4.04}, "film": {"formula": "IrO2", "space_group": "P4_2/mnm", "lattice_lengths_A": [4.47, 4.47, 3.159], "face": "(101)", "cells_in_the_ending": 1, "outer_planes_before_relaxing": "O₂, Ir₂ at 0.8 Å, O₂ at 1.6 Å, O₂ at 2.6 Å", "on_the_relaxed_bare_face": "each element's outermost atom lies at a depth of 0.0 Å for O and 0.8 Å for Ir", "note": "The lattice lengths are the unstrained crystal's, and the bare levels the strained film's.", "bare_work_function_eV": 5.36}, "fit": "4 cells of IrO₂(101) on 4 of AlInAs₂(100), with [1-1-1] along [011], in 97.7 Å² and 216 atoms; the film is strained by +2.9% and −3.0% in the plane and +0.2% along its normal", "values": {"electron_barrier_eV": 0.88, "hole_barrier_eV": 0.52, "work_of_separation_J_per_m2": 2.13, "shortest_distance_across_A": 1.77, "interface_dipole_eV": 0.43}, "standard_errors": {}, "definitions": {"electron_barrier_eV": "The substrate's conduction edge less the Fermi level.", "hole_barrier_eV": "The Fermi level less the substrate's valence edge.", "work_of_separation_J_per_m2": "The energy to part the interface into two relaxed slabs, with the film still strained.", "shortest_distance_across_A": "The shortest distance between an atom of the substrate and one of the film.", "interface_dipole_eV": "How far joining raises the film's levels against the substrate's, from where a common vacuum level puts them."}, "search": ["the learned potential PET-MAD, with D3's dispersion, relaxed 32 placings of 2 pairs of endings, and has a work of separation of 2.25 J/m² for this one", "AlInAs₂ ends, before relaxing and in one cell of its face, in AlAs, InAs at 2.1 Å", "IrO₂ ends, before relaxing and in one cell of its face, in O₂, Ir₂ at 0.8 Å, O₂ at 1.6 Å, O₂ at 2.6 Å", "AlInAs₂'s indices are on its ordered cell's axes, and its (100) is the (110) face of its parent zincblende"], "other_endings": ["in the same DFT with AlInAs₂ ending in InAs, AlAs at 2.1 Å, which ranks 0.96 J/m² behind: electron barrier 0.76 eV, hole barrier 0.63 eV, dipole +0.66 eV and work of separation 1.17 J/m², with a bare ionisation energy of 5.33 eV for AlInAs₂ and O–As nearest across (its joined cell's furthest atom, of In, moved 0.71 Å)"], "bonding": "shortest distance across 1.77 Å (O–Al, the film's atom first); contacts within 1.17 times their covalent radii and 0.7 Å of both atoms' shortest: O–Al 6.1 per nm² at 1.77–1.86 Å, O–As 2.0 per nm² at 1.89 Å, Ir–Al 1.0 per nm² at 2.41 Å, Ir–As 4.1 per nm² at 2.42–2.55 Å, Ir–In 1.0 per nm² at 2.74 Å", "structure": {"cell_A": [[4.14, 5.898, 0.0], [-12.419, 5.898, 0.0], [0.0, 0.0, 50.4]], "symbols": "In As Al As In As Al As In As Al As In As Al As In As Al As In As Al As In As Al As In As Al As In As Al As In As Al As In As Al As In As Al As In As Al As In As Al As In As Al As In As Al As In As Al As In As Al As In As Al As In As Al As In As Al As In As Al As In As Al As In As Al As O O Ir Ir O O O O Ir Ir O O O O Ir Ir O O O O Ir Ir O O O O Ir Ir O O O O Ir Ir O O O O Ir Ir O O O O Ir Ir O O O O Ir Ir O O O O Ir Ir O O O O Ir Ir O O O O Ir Ir O O O O Ir Ir O O O O Ir Ir O O O O Ir Ir O O O O Ir Ir O O O O Ir Ir O O O O Ir Ir O O O O Ir Ir O O O O Ir Ir O O", "substrate_atoms": 96, "positions_from_the_learned_potential_A": [[-8.28, 5.46, 7.85], [-6.21, 9.97, 7.19], [-6.21, 8.85, 9.37], [-8.28, 7.5, 9.44], [-8.28, 5.88, 11.53], [-6.21, 10.16, 11.5], [-6.21, 8.85, 13.58], [-8.28, 7.5, 13.58], [-8.28, 5.9, 15.65], [-6.21, 10.2, 15.65], [-6.21, 8.85, 17.72], [-8.28, 7.5, 17.72], [-8.28, 5.9, 19.79], [-6.21, 10.2, 19.79], [-6.21, 8.85, 21.86], [-8.28, 7.5, 21.86], [-8.28, 5.9, 23.93], [-6.21, 10.2, 23.93], [-6.34, 8.72, 25.94], [-8.34, 7.28, 26.1], [-8.35, 5.28, 28.02], [-6.22, 9.57, 28.19], [-6.79, 8.47, 30.48], [-8.74, 7.13, 29.7], [-4.14, 5.46, 7.85], [-6.21, 4.08, 7.19], [-2.07, 8.85, 9.37], [-4.14, 7.5, 9.44], [-4.14, 5.88, 11.53], [-6.21, 4.27, 11.5], [-6.21, 2.95, 13.58], [-4.14, 7.5, 13.58], [-4.14, 5.9, 15.65], [-6.21, 4.3, 15.65], [-6.21, 2.95, 17.72], [-4.14, 7.5, 17.72], [-4.14, 5.9, 19.79], [-6.21, 4.3, 19.79], [-6.21, 2.95, 21.86], [-4.14, 7.5, 21.86], [-4.14, 5.9, 23.93], [-6.21, 4.3, 23.93], [-6.14, 2.95, 25.98], [-4.13, 7.6, 25.93], [-4.12, 6.13, 28.05], [-5.98, 4.23, 28.07], [-5.88, 3.91, 30.55], [-3.97, 7.52, 30.44], [-8.28, 11.36, 7.85], [2.07, 4.08, 7.19], [-10.35, 8.85, 9.37], [0.0, 1.6, 9.44], [-8.28, 11.78, 11.53], [2.07, 4.27, 11.5], [2.07, 2.95, 13.58], [0.0, 1.6, 13.58], [0.0, 0.0, 15.65], [2.07, 4.3, 15.65], [2.07, 2.95, 17.72], [0.0, 1.6, 17.72], [0.0, 0.0, 19.79], [2.07, 4.3, 19.79], [2.07, 2.95, 21.86], [0.0, 1.6, 21.86], [0.0, 0.0, 23.93], [2.07, 4.3, 23.93], [-10.25, 8.86, 26.0], [0.02, 1.73, 26.09], [-7.87, 11.23, 29.39], [2.32, 4.43, 27.95], [1.7, 2.58, 29.36], [-0.42, 1.7, 28.53], [-0.0, 5.46, 7.85], [-2.07, 4.08, 7.19], [-2.07, 2.95, 9.37], [0.0, 7.5, 9.44], [0.0, 5.88, 11.53], [-2.07, 4.27, 11.5], [-2.07, 2.95, 13.58], [-0.0, 7.5, 13.58], [0.0, 5.9, 15.65], [-2.07, 4.3, 15.65], [-2.07, 2.95, 17.72], [-0.0, 7.5, 17.72], [0.0, 5.9, 19.79], [-2.07, 4.3, 19.79], [-2.07, 2.95, 21.86], [-0.0, 7.5, 21.86], [0.0, 5.9, 23.93], [-2.07, 4.3, 23.93], [-2.04, 3.05, 26.0], [0.07, 7.56, 25.92], [0.13, 5.8, 27.83], [-2.09, 4.5, 27.99], [-2.17, 3.32, 30.16], [0.08, 7.7, 29.74], [-5.6, 8.2, 43.21], [-2.88, 8.4, 43.13], [-4.18, 7.25, 42.37], [-6.22, 4.08, 42.37], [-8.02, 4.58, 41.58], [-6.58, 10.26, 41.64], [-6.29, 3.29, 40.58], [-4.61, 7.85, 40.56], [-0.8, 8.04, 39.82], [-3.92, 9.55, 39.81], [-5.67, 9.9, 38.99], [-7.33, 5.3, 39.02], [-3.93, 8.58, 38.05], [-5.38, 2.92, 38.01], [-2.56, 7.53, 37.22], [-5.66, 9.0, 37.22], [-6.37, 4.98, 36.4], [-9.06, 4.76, 36.42], [-5.67, 8.07, 35.47], [-2.98, 8.31, 35.43], [-4.3, 6.99, 34.67], [-6.36, 4.07, 34.63], [-8.06, 4.54, 33.77], [-6.62, 10.12, 33.9], [-6.38, 3.13, 32.85], [-4.76, 7.84, 32.93], [-5.85, 6.55, 31.85], [-3.96, 9.4, 31.98], [-5.73, 9.79, 31.16], [-7.14, 5.08, 31.03], [0.61, 5.25, 43.21], [3.33, 5.45, 43.13], [2.03, 4.3, 42.37], [-0.01, 1.13, 42.37], [-1.81, 1.63, 41.58], [-0.37, 7.31, 41.64], [-0.08, 0.35, 40.58], [1.6, 4.9, 40.56], [-7.01, 10.99, 39.82], [2.29, 6.6, 39.81], [0.54, 6.95, 38.99], [-1.12, 2.35, 39.02], [2.28, 5.63, 38.05], [-11.59, 5.87, 38.01], [-8.77, 10.48, 37.22], [0.55, 6.05, 37.22], [-0.16, 2.02, 36.4], [-2.87, 1.81, 36.43], [0.54, 5.12, 35.46], [3.25, 5.35, 35.42], [1.93, 4.05, 34.64], [-0.15, 1.1, 34.62], [-1.89, 1.49, 33.83], [-0.51, 7.16, 33.9], [-0.15, 0.22, 32.84], [1.51, 4.82, 32.85], [0.16, 3.56, 32.1], [2.24, 6.45, 32.07], [0.44, 6.55, 31.17], [-1.16, 2.28, 31.22], [-10.77, 6.72, 43.21], [-8.05, 6.93, 43.13], [-9.36, 5.78, 42.37], [-7.25, 8.5, 42.37], [-9.05, 9.0, 41.58], [0.67, 2.89, 41.64], [-7.32, 7.72, 40.58], [-9.78, 6.37, 40.56], [-5.98, 6.56, 39.82], [-9.09, 8.08, 39.81], [1.58, 2.53, 38.99], [-8.36, 9.72, 39.02], [-9.11, 7.11, 38.05], [-6.42, 7.34, 38.01], [-7.73, 6.05, 37.22], [-10.84, 7.53, 37.22], [-7.41, 9.39, 36.39], [-10.09, 9.18, 36.44], [-10.84, 6.61, 35.46], [-8.14, 6.83, 35.4], [-9.46, 5.53, 34.62], [-7.38, 8.48, 34.61], [-9.12, 8.87, 33.81], [0.62, 2.74, 33.88], [-7.34, 7.52, 32.78], [-9.92, 6.31, 32.79], [-7.08, 10.97, 31.98], [-9.13, 7.89, 31.98], [1.56, 2.61, 31.13], [-8.19, 9.5, 31.11], [-4.56, 3.78, 43.21], [-1.84, 3.98, 43.13], [-3.15, 2.83, 42.37], [-1.04, 5.55, 42.37], [-2.84, 6.05, 41.58], [-5.54, 5.84, 41.64], [-1.11, 4.77, 40.58], [-3.57, 3.42, 40.56], [0.23, 3.62, 39.82], [-2.88, 5.13, 39.81], [-4.63, 5.48, 38.99], [-2.15, 6.77, 39.02], [-2.9, 4.16, 38.05], [-0.21, 4.39, 38.01], [-1.52, 3.11, 37.22], [-4.63, 4.58, 37.22], [-1.2, 6.43, 36.41], [-3.89, 6.23, 36.45], [-4.63, 3.64, 35.45], [-1.94, 3.83, 35.41], [-3.29, 2.53, 34.61], [-1.23, 5.51, 34.65], [-2.94, 5.94, 33.89], [-5.59, 5.69, 33.88], [-1.25, 4.6, 32.89], [-3.64, 3.16, 32.72], [-0.94, 7.85, 31.94], [-2.93, 4.81, 31.93], [-4.64, 5.1, 31.02], [-2.51, 6.65, 31.2]], "relaxed_positions_A": [[-8.28, 5.46, 7.85], [-6.21, 9.97, 7.19], [-6.21, 8.85, 9.37], [-8.28, 7.5, 9.44], [-8.28, 5.88, 11.53], [-6.21, 10.16, 11.5], [-6.21, 8.85, 13.58], [-8.28, 7.5, 13.58], [-8.28, 5.9, 15.65], [-6.21, 10.2, 15.65], [-6.21, 8.85, 17.72], [-8.28, 7.5, 17.72], [-8.28, 5.9, 19.79], [-6.21, 10.2, 19.79], [-6.21, 8.85, 21.86], [-8.28, 7.5, 21.86], [-8.28, 5.9, 23.93], [-6.21, 10.2, 23.93], [-6.35, 8.72, 25.94], [-8.34, 7.28, 26.1], [-8.3, 5.3, 28.03], [-6.17, 9.58, 28.18], [-6.77, 8.48, 30.43], [-8.73, 7.12, 29.73], [-4.14, 5.46, 7.85], [-6.21, 4.08, 7.19], [-2.07, 8.85, 9.37], [-4.14, 7.5, 9.44], [-4.14, 5.88, 11.53], [-6.21, 4.27, 11.5], [-6.21, 2.95, 13.58], [-4.14, 7.5, 13.58], [-4.14, 5.9, 15.65], [-6.21, 4.3, 15.65], [-6.21, 2.95, 17.72], [-4.14, 7.5, 17.72], [-4.14, 5.9, 19.79], [-6.21, 4.3, 19.79], [-6.21, 2.95, 21.86], [-4.14, 7.5, 21.86], [-4.14, 5.9, 23.93], [-6.21, 4.3, 23.93], [-6.13, 2.94, 25.97], [-4.13, 7.6, 25.92], [-4.09, 6.12, 28.04], [-5.94, 4.22, 28.06], [-5.85, 3.95, 30.54], [-3.97, 7.51, 30.44], [-8.28, 11.36, 7.85], [2.07, 4.08, 7.19], [-10.35, 8.85, 9.37], [0.0, 1.6, 9.44], [-8.28, 11.78, 11.53], [2.07, 4.27, 11.5], [2.07, 2.95, 13.58], [0.0, 1.6, 13.58], [0.0, 0.0, 15.65], [2.07, 4.3, 15.65], [2.07, 2.95, 17.72], [0.0, 1.6, 17.72], [0.0, 0.0, 19.79], [2.07, 4.3, 19.79], [2.07, 2.95, 21.86], [0.0, 1.6, 21.86], [0.0, 0.0, 23.93], [2.07, 4.3, 23.93], [-10.26, 8.88, 26.03], [0.03, 1.72, 26.09], [-7.86, 11.24, 29.4], [2.32, 4.43, 28.01], [1.7, 2.54, 29.38], [-0.43, 1.69, 28.51], [-0.0, 5.46, 7.85], [-2.07, 4.08, 7.19], [-2.07, 2.95, 9.37], [0.0, 7.5, 9.44], [0.0, 5.88, 11.53], [-2.07, 4.27, 11.5], [-2.07, 2.95, 13.58], [0.0, 7.5, 13.58], [0.0, 5.9, 15.65], [-2.07, 4.3, 15.65], [-2.07, 2.95, 17.72], [0.0, 7.5, 17.72], [0.0, 5.9, 19.79], [-2.07, 4.3, 19.79], [-2.07, 2.95, 21.86], [0.0, 7.5, 21.86], [0.0, 5.9, 23.93], [-2.07, 4.3, 23.93], [-2.03, 3.05, 25.99], [0.08, 7.55, 25.92], [0.14, 5.83, 27.85], [-2.05, 4.5, 27.99], [-2.16, 3.32, 30.16], [0.05, 7.75, 29.74], [-5.61, 8.2, 43.21], [-2.89, 8.41, 43.13], [-4.2, 7.26, 42.37], [-6.23, 4.08, 42.38], [-8.03, 4.58, 41.58], [-6.6, 10.26, 41.65], [-6.3, 3.3, 40.58], [-4.63, 7.85, 40.56], [-0.82, 8.04, 39.83], [-3.93, 9.55, 39.82], [-5.68, 9.9, 39.0], [-7.35, 5.3, 39.03], [-3.95, 8.59, 38.05], [-5.4, 2.92, 38.02], [-2.57, 7.53, 37.23], [-5.68, 9.01, 37.23], [-6.38, 4.98, 36.4], [-9.07, 4.77, 36.43], [-5.68, 8.07, 35.49], [-3.0, 8.3, 35.44], [-4.31, 6.99, 34.68], [-6.37, 4.07, 34.64], [-8.07, 4.53, 33.8], [-6.63, 10.12, 33.93], [-6.36, 3.13, 32.87], [-4.76, 7.85, 32.96], [-5.84, 6.57, 31.89], [-3.95, 9.4, 32.0], [-5.71, 9.79, 31.21], [-7.13, 5.07, 31.05], [0.6, 5.26, 43.21], [3.32, 5.46, 43.13], [2.01, 4.31, 42.37], [-0.02, 1.13, 42.38], [-1.82, 1.63, 41.58], [-0.39, 7.32, 41.65], [-0.1, 0.35, 40.58], [1.58, 4.9, 40.56], [-7.03, 10.99, 39.83], [2.28, 6.61, 39.82], [0.53, 6.96, 39.0], [-1.14, 2.35, 39.03], [2.26, 5.64, 38.05], [-11.61, 5.87, 38.02], [-8.78, 10.48, 37.23], [0.53, 6.06, 37.23], [-0.18, 2.02, 36.4], [-2.88, 1.82, 36.44], [0.53, 5.13, 35.46], [3.23, 5.35, 35.44], [1.93, 4.05, 34.65], [-0.16, 1.09, 34.63], [-1.9, 1.49, 33.81], [-0.53, 7.17, 33.88], [-0.14, 0.2, 32.85], [1.52, 4.8, 32.87], [0.16, 3.55, 32.12], [2.24, 6.44, 32.07], [0.46, 6.56, 31.16], [-1.16, 2.26, 31.24], [-10.79, 6.73, 43.21], [-8.07, 6.93, 43.13], [-9.37, 5.78, 42.37], [-7.27, 8.51, 42.38], [-9.07, 9.01, 41.58], [0.65, 2.89, 41.65], [-7.34, 7.72, 40.58], [-9.8, 6.38, 40.56], [-5.99, 6.57, 39.83], [-9.11, 8.08, 39.82], [1.56, 2.53, 39.0], [-8.38, 9.72, 39.03], [-9.12, 7.11, 38.05], [-6.43, 7.35, 38.02], [-7.75, 6.06, 37.23], [-10.85, 7.53, 37.23], [-7.43, 9.39, 36.41], [-10.11, 9.19, 36.45], [-10.85, 6.61, 35.47], [-8.15, 6.83, 35.42], [-9.47, 5.53, 34.64], [-7.39, 8.49, 34.63], [-9.11, 8.9, 33.82], [0.63, 2.73, 33.87], [-7.34, 7.51, 32.84], [-9.9, 6.3, 32.83], [-7.07, 10.94, 32.01], [-9.11, 7.89, 32.01], [1.57, 2.6, 31.16], [-8.17, 9.48, 31.12], [-4.58, 3.78, 43.21], [-1.86, 3.98, 43.13], [-3.16, 2.83, 42.37], [-1.06, 5.56, 42.38], [-2.86, 6.06, 41.58], [-5.56, 5.84, 41.65], [-1.13, 4.77, 40.58], [-3.59, 3.43, 40.56], [0.21, 3.62, 39.83], [-2.9, 5.13, 39.82], [-4.65, 5.48, 39.0], [-2.17, 6.77, 39.03], [-2.91, 4.16, 38.05], [-0.22, 4.4, 38.02], [-1.54, 3.11, 37.23], [-4.64, 4.58, 37.23], [-1.22, 6.44, 36.41], [-3.91, 6.24, 36.46], [-4.64, 3.64, 35.47], [-1.96, 3.84, 35.43], [-3.31, 2.53, 34.61], [-1.24, 5.51, 34.66], [-2.96, 5.93, 33.91], [-5.6, 5.67, 33.87], [-1.23, 4.59, 32.92], [-3.64, 3.16, 32.74], [-0.93, 7.86, 31.96], [-2.88, 4.8, 31.93], [-4.61, 5.12, 31.05], [-2.49, 6.66, 31.22]], "largest_force_eV_per_A": 0.038}, "notes_on_the_results": {"warnings": ["The joined cell has rearranged, moving an atom of As in AlInAs₂ by 1.7 Å, and another search could end elsewhere."]}, "run_times": ["structure search with the learned potential PET-MAD and D3 (216 atoms): 610 s on 16 vCPUs (Intel Xeon).", "r²SCAN+rVV10 potentials and edges of a bulk crystal in our DFT code (4 atoms): 4 s on 16 vCPUs (AMD EPYC).", "HSE06 band edges of a bulk crystal in our DFT code (4 atoms): 7 s on 16 vCPUs (AMD EPYC).", "r²SCAN+rVV10 relaxation of a slab in our DFT code, 5 runs (96 to 216 atoms): 53 to 587 s each on 16 vCPUs (AMD EPYC, Intel Xeon).", "r²SCAN+rVV10 single point of a slab in our DFT code, 2 runs (216 atoms): 708 to 789 s each on 60 vCPUs (Intel Xeon).", "r²SCAN+rVV10 single point of a slab in our DFT code, 3 runs (96 to 120 atoms): 251 to 343 s each on 16 vCPUs (AMD EPYC, Intel Xeon)."]}